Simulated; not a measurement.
{"reaction": "TaH3Cp2 + Si2H6 → TaH2(SiH3)Cp2 + SiH4", "what": "Silylation in the gas: H on Ta changes places with SiH3 on the Si of Si2H6.", "abbreviations": {"Cp": "cyclopentadienyl, C5H5"}, "about": "One reaction of two uncharged molecules in the gas. The first is a precursor for atomic layer or chemical vapour deposition, a fragment of one or the product of its earlier exchanges, and the other a co-reactant, etchant, by-product or radical that it may meet. Such reactions run where doses overlap, and are only analogues of those on a surface. The reaction was listed by rule, so the same pair may react faster in another way, and its molecules may never have been made. Each is taken as a monomer, though some, such as BH3 and many of Al's, dimerise. Formulas show which atoms are joined, and no multiple bonds.", "method": {"program": "PySCF 2.15.1, in Gaussian basis sets with density fitting. Elements beyond Kr have scalar-relativistic core potentials, and lighter ones no relativity.", "search": "The learned potential OrbMol-v2 searched each molecule's shapes, conformers and spins. It sought the path from random guesses with the bonds half made, and by drawing the free molecules together, and followed each saddle down on both sides. Isomers of one complex are taken to interconvert freely.", "structures": "The lowest few forms of each molecule and the lowest path's saddles were relaxed in ωB97X-D3(BJ), in def2-TZVP with def2-SVP on C and H. So were that path's intermediates, and the reactants' complex and the deepest one where the potential binds them by over 34 kJ/mol, in one whole spin. That functional also gave the harmonic vibrations (by finite differences), the dipoles, the Mayer bond orders and the Hirshfeld charges, whose free atoms are spherical, spin-restricted Hartree–Fock ones.", "energies": "Single points on those structures in def2-TZVPD, with no counterpoise correction. ωB97M-V is the main method, and each molecule has the spin that is lowest in it. Open shells are unrestricted, and so is a singlet saddle, pair's complex or molecule with a partly filled d shell, where ωB97X-D3(BJ) finds that lower. Those states were tested for stability only in that functional, from which the others start. The d⁰ molecules of Cr, Ru and Os were tested too, unless a doubt says otherwise, but are taken as open shells only where all four functionals prefer that by 8 kJ/mol or more, since exact exchange favours it. Other singlet molecules are restricted and untested. r²SCAN has no exact exchange, and usually puts barriers too low. Spin–orbit coupling is left out, but for the levels of free O, OH and halogen atoms, which are from separate first-order PBE0 runs in our DFT code.", "thermal_terms": "Ideal gases at 1 bar, of rigid rotors with unscaled harmonic vibrations, each in one conformer. The entropy of modes under about 100 cm⁻¹ is damped by Grimme's formula. All the methods share these terms.", "rates": "Transition-state theory from the free reactants over each saddle, with Eckart's tunnelling. That is in series with their meeting, as hard spheres 5 Å across, and with the products' parting, by detailed balance with such a meeting (or for a single product, with its falling apart at kT/h). They're forward rates, in the limit of high pressure, with any complex in a steady state. An error of 10 kJ/mol changes one eightfold at 300 °C. The shared entropies' error can be tenfold too, and isn't in the spread."}, "known_errors": ["Against measurements on small molecules, ωB97M-V missed three of our five marks. Its reaction enthalpies are off by 7 kJ/mol on average (8%) in 27 cases with no transition metal, which passed, and by 20 (24%) in 14 with one, which missed. Its 16 rates of abstraction are off threefold on average, which passed. Its 12 other rates are off twentyfold, and their changes between like cases by 106%, which missed. The worst are its only two of transition metals: Ti(NMe2)4 with NH3 is ten million times too slow, for no known reason, and Fe(CO)4 with H2, which changes spin, 20,000 times too fast. Its 20 activation energies are off by 7 kJ/mol (42%), which missed. In that order CCSD(T), which lacks that Ti case, is off by 6%, 16%, elevenfold, eightfold and 21%. Four more cases have no calculated rate. Nearly all the rates are of silanes and germanes, and none is of Mo, W, Ru, Rh or Ir, nor of an exchange between centres, a silylation, an addition to an oxo or a transfer of O.", "In 47 random cases with a rate, most of them small, a separate search from other random starts gave one over ten times higher in 1 (2%), by 300,000 times, and over ten times lower in 2.", "DFT refines only the potential's lowest saddle for a stage, unless that fails. "], "molecules": {"TaH3Cp2": {"spin": "singlet", "reacting_bonds": ["Ta–H 1.77 Å, order 0.92"], "charges_e": ["Ta +0.25"], "dipole_D": 2.84, "symmetry_number": 2}, "Si2H6": {"spin": "singlet", "reacting_bonds": ["Si–Si 2.33 Å, order 0.95"], "charges_e": ["Si +0.20"], "dipole_D": 0.0, "symmetry_number": 6}, "TaH2(SiH3)Cp2": {"search": "This form is from a further search, which started from a minimum that was met in seeking a path to it. It's 1 kJ/mol under the first search's in ωB97M-V, from which the path was sought.", "spin": "singlet", "reacting_bonds": ["Ta–Si 2.58 Å, order 0.92"], "charges_e": ["Ta +0.25"], "dipole_D": 5.2, "symmetry_number": 1}, "SiH4": {"spin": "singlet", "reacting_bonds": ["Si–H 1.48 Å, order 0.96"], "charges_e": ["Si +0.29"], "dipole_D": 0.0, "symmetry_number": 12}}, "reaction_enthalpy_at_298_K_kJ_mol": {"ωB97M-V": -44.0, "PW6B95-D3(BJ)": -45.0, "PBE0-D3(BJ)": -40.0, "r²SCAN-D4": -33.1, "range": "11.9 kJ/mol, 29% of their mean size", "signs": "agree"}, "of_which_zero_point_kJ_mol": 2.0, "reaction_entropy_at_298_K_J_mol_K": -15.9, "ωB97M-V_reaction_free_energy_at_1_bar_kJ_mol": {"100 °C": -37.6, "200 °C": -35.1, "300 °C": -32.6, "400 °C": -29.8}, "paths": [{"whole_spin": "singlet", "tries": 232, "path": "The lowest found. A lower one may exist.", "stages": [{"imaginary_mode_cm-1": "216i", "enthalpy_over_the_free_reactants_at_298_K_kJ_mol": {"ωB97M-V": 182.4, "PW6B95-D3(BJ)": 155.4, "PBE0-D3(BJ)": 165.9, "r²SCAN-D4": 173.5, "range": "27.0 kJ/mol, 16% of their mean size", "signs": "agree"}, "of_which_zero_point_kJ_mol": 11.2, "entropy_at_298_K_J_mol_K": -170.8, "parting": ["Ta–H 1.77 Å, order 0.67", "Si–Si 2.43 Å, order 0.78"], "forming": ["Ta–Si 3.06 Å, order 0.34", "Si–H 1.86 Å, order 0.25"], "other_bonds_between_the_two": ["Ta–Si 2.99 Å, order 0.37"], "charge_on_the_first_reactants_atoms_e": 0.2, "structure_Å": "Ta 0.00 0.00 0.00; C -1.68 1.75 0.18; H -1.78 2.50 -0.60; C -2.35 0.49 0.22; H -3.05 0.12 -0.53; C -1.96 -0.17 1.40; H -2.30 -1.15 1.74; C -1.02 0.65 2.08; H -0.55 0.44 3.04; C -0.88 1.85 1.34; H -0.25 2.70 1.60; C -0.63 -1.60 -1.83; H -1.02 -1.20 -2.76; C -1.38 -2.17 -0.76; H -2.46 -2.19 -0.69; C -0.48 -2.56 0.24; H -0.73 -2.97 1.22; C 0.85 -2.33 -0.23; H 1.77 -2.59 0.29; C 0.75 -1.79 -1.53; H 1.59 -1.60 -2.20; H 1.04 1.36 0.35; H 1.06 -0.32 1.33; H 0.14 1.20 -1.30; Si 3.03 0.23 -0.33; H 3.17 0.02 1.13; H 3.84 1.46 -0.60; H 3.73 -0.94 -0.95; Si 1.73 0.98 -2.23; H 3.04 0.60 -2.90; H 1.73 2.47 -2.20; H 0.79 0.49 -3.28"}]}], "rates": {"°C": [100, 200, 300, 400], "log10_rate_constant_cm3_per_molecule_and_s": {"ωB97M-V": [-40.9, -35.4, -31.8, -29.2], "PW6B95-D3(BJ)": [-37.1, -32.4, -29.3, -27.1], "PBE0-D3(BJ)": [-38.6, -33.6, -30.3, -27.9], "r²SCAN-D4": [-39.7, -34.4, -30.9, -28.5], "range": [3.8, 3.0, 2.5, 2.1]}, "ωB97M-V_log10_chance_per_collision": [-31.4, -25.9, -22.3, -19.8], "ωB97M-V_limited_at_300_°C_by": "a saddle", "ωB97M-V_tunnelling_factor_at_the_highest_saddle": [1.0, 1.0, 1.0, 1.0]}, "run_times": ["search over shapes, conformers and spins, with the learned potential OrbMol-v2, 3 runs (5 to 24 atoms): 13 to 188 s each on 4 vCPUs (AMD EPYC, Intel Xeon).", "ωB97X-D3(BJ) relaxations and vibrations, and single points in four functionals, in PySCF, 3 runs (24 to 27 atoms): 2,384 to 5,793 s each on 8 vCPUs (AMD EPYC, Intel Xeon).", "ωB97X-D3(BJ) relaxations and vibrations, and single points in four functionals, in PySCF, 2 runs (5 to 8 atoms): 24 to 60 s each on 4 vCPUs (AMD EPYC).", "search over shapes, conformers and spins, with the learned potential OrbMol-v2 (27 atoms): 276 s on 16 vCPUs (AMD EPYC).", "search for a reaction's path, with the learned potential OrbMol-v2, 2 runs (32 atoms): 1,877 to 3,028 s each on 16 vCPUs (AMD EPYC).", "ωB97X-D3(BJ) saddle search and vibrations, and single points in four functionals, in PySCF (32 atoms): 4,506 s on 16 vCPUs (AMD EPYC)."]}